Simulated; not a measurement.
{"property": "how strain changes a point defect's energies", "host": "α-quartz", "formula": "SiO2", "defect": "N on a site of O paired with P on a site of Si", "symbol": "N_O–P_Si", "method": "Plane-wave PAW DFT, in a supercell of 144 sites with one k-point away from Γ, Gaussian smearing of 0.01 eV and no symmetry, at 0 K and without vibrations, dispersion or spin–orbit coupling. Each charge starts from its own lowest site, structure and spin, which a search of many sites, rebonded shapes and random moves had found in r²SCAN and HSE06, without strain and with an older build. HSE06 relaxed the atoms to 0.005 eV/Å without strain, and to 0.01 at each strain of the series. DD-r²SCAN and r²SCAN each moved the atoms again, without strain. Each method has its own lattice and elastic constants, and its cutoff's middle is 510 eV in HSE06, 570 eV in DD-r²SCAN and 570 eV in r²SCAN. DD-r²SCAN is a dielectric-dependent global hybrid on r²SCAN, whose 41.7% of exact exchange is the inverse of r²SCAN's optical permittivity. G₀W₀ gives only the slope of the host's gap, on r²SCAN's orbitals and lattice and among 4×4×2 k-points, and warned that its gap or screening isn't converged. Each relaxed cell was searched for lower electronic states, with an open shell's net spin held. A strained one starts from the unstrained structure and magnetic order, so another form may come lower under strain. Dipoles come from the stress less the perfect supercell's, averaged over the defect's own symmetry. Charged formation energies have Kumagai and Oba's correction, with r²SCAN's static permittivity and its slope in the strain. Their dipoles take the band edge's own slope, in place of the program's estimated offset.", "known_error": "Against measurements, and as a share of their mean size, HSE06 missed the volumes of 12 dopants in Si, Ge, GaAs and diamond by 20% on average, the pressure shifts of 16 levels in Si, Ge, GaAs and InP by 19%, and the traceless dipoles of 6 defects in Si and diamond by 26%, with every clear sign right. Most of those levels' shifts are largely the band's own. No other host was checked, and so no oxide or nitride.", "definitions": "Strain and stress are positive in tension. The conventional cell's a lies along x and its b in the plane of x and y, and tensors are listed as xx, yy, zz, yz, xz and xy. The elastic dipole is minus the formation energy's slope in the strain, with the atoms' chemical potentials fixed. The relaxation volume is that energy's slope in the pressure, where 1 Å³ is 6.24 meV/GPa. It's the crystal's change of volume at a fixed number of sites. An atom's listed neighbours are only its nearest, and may leave out bonds that are over about a tenth longer. A charged defect's values depend on where its electrons go, and have the Fermi level tied to the valence band's top unless they name the conduction band. Where a strain splits either edge, dipoles and slopes take its mean, while the series takes the highest valence state and the lowest conduction one. Under biaxial strain the crystal is a film on the named plane with a free face, and under uniaxial stress a bar along the named direction with free sides, both by linear elasticity. Slopes are for the printed orientation under each equivalent plane or direction. The series takes at each sign the one that lowers the energy most, as if the defect could turn. Each charge is oriented and turned by itself, so the difference of two charges' printed slopes needn't be a level's. The values hold only for the printed form and its copies under the host's symmetry. Any form on an unlike site or along an unlike bond wasn't strained, though it can lie close in energy and have slopes of the other sign.", "notes": ["In this host relaxation volumes, and the slopes that follow from them, can depend on the supercell's size. In r²SCAN a larger supercell changed 5 of 14 tested states' relaxation volumes in this host by 12 to 26%.", "A charged state's volume from the pressure series' energies is rough in this host. A level that involves a strongly relaxed state can depend on the cell. ", "By the search it can also take the charge -2, at which it wasn't strained.", "All the methods share a supercell and k-point that needn't have the host's symmetry. Where an unpaired electron has nearly equal orbitals to choose from, that can pick one or turn the dipole."], "host_crystal": {"space_group": "P3_221", "a_b_c_Å": {"HSE06": [4.982, 4.982, 5.467], "DD-r²SCAN": [4.904, 4.904, 5.392], "r²SCAN": [4.919, 4.919, 5.416]}, "volume_per_atom_Å3": {"HSE06": 13.06, "DD-r²SCAN": 12.48, "r²SCAN": 12.61}, "bulk_modulus_GPa": {"HSE06": 32, "DD-r²SCAN": 36, "r²SCAN": 38}, "elastic_constants_in_HSE06_GPa": {"C11": 87, "C12": -3, "C13": 7, "C14": 20, "C24": -20, "C33": 94, "C44": 55, "C56": 20, "C66": 45}, "band_gap_eV": {"HSE06": 7.7, "DD-r²SCAN": 10.63, "r²SCAN": 6.61}, "gap_under_pressure_meV_per_GPa": {"HSE06": 105.0, "DD-r²SCAN": 129.0, "r²SCAN": 93.1, "G₀W₀": 77.2}, "dipole_to_add_per_unit_charge_for_the_conduction_band_in_HSE06_eV": [3.5, 3.5, 3.0, 0.0, 0.0, 0.0]}, "states": [{"charge": 1, "net_spin_μB": 1, "structure_in_HSE06": {"point_group_within_0.04_Å": "1", "in_words": "One N has 1 P at 1.61 Å and 1 Si at 1.75 Å, and lies on a site of O, which in the perfect crystal has 2 neighbours at a mean 1.61 Å. One P has 3 O at 1.53 Å and 1 N at 1.61 Å, and lies on a site of Si, which in the perfect crystal has 4 neighbours at a mean 1.61 Å. The largest moments, in μB, are 0.73 on N.", "nearest_atoms_Å": ["N 0.49 -0.27 0.59", "P -0.48 0.34 -0.53", "O 0.42 1.00 -1.58", "O -1.41 1.33 0.17", "O -1.39 -0.66 -1.24", "Si 0.98 -1.79 1.32"]}, "Bader_charges_and_volumes_in_HSE06": "N -1.57 e and 18.7 Å³; P +3.88 e and 2.9 Å³; the perfect host's O -1.68 e and 18.2 Å³; the perfect host's Si +3.35 e and 2.7 Å³", "elastic_dipole_eV": {"HSE06": [-0.8, -3.6, -1.5, -0.1, 0.5, -0.9], "DD-r²SCAN": [-1.1, -3.4, -1.4, -0.2, 0.5, -0.9], "r²SCAN": [-0.8, -3.2, -1.2, 0.0, 0.6, -0.8]}, "relaxation_volume_Å3": {"HSE06": -10.1, "DD-r²SCAN": -8.9, "r²SCAN": -7.5}, "relaxation_volume_with_the_Fermi_level_at_the_conduction_band_Å3": {"HSE06": 6.8, "DD-r²SCAN": 11.8, "r²SCAN": 7.4}, "slopes_of_the_formation_energy": {"meV_per_%_of_biaxial_strain": {"(0 0 1)": {"HSE06": 42, "DD-r²SCAN": 42, "r²SCAN": 37}}, "meV_per_%_of_strain_under_uniaxial_stress": {"[1 0 0]": {"HSE06": 5, "DD-r²SCAN": 4, "r²SCAN": 2}, "[1 1 0]": {"HSE06": 37, "DD-r²SCAN": 36, "r²SCAN": 33}, "[0 1 0]": {"HSE06": 18, "DD-r²SCAN": 14, "r²SCAN": 12}}}}, {"charge": 0, "net_spin_μB": 0, "structure_in_HSE06": {"point_group_within_0.1_Å": "1", "in_words": "One N has 1 P at 1.51 Å and 1 Si at 1.65 Å, and lies on a site of O, which in the perfect crystal has 2 neighbours at a mean 1.61 Å. One P has 1 N at 1.51 Å and 3 O at 1.57 Å, and lies on a site of Si, which in the perfect crystal has 4 neighbours at a mean 1.61 Å.", "nearest_atoms_Å": ["N 0.42 -0.28 0.58", "P -0.41 0.35 -0.52", "O -1.39 -0.57 -1.32", "O 0.44 1.03 -1.65", "O -1.37 1.48 0.00", "Si 0.95 -1.68 1.27"]}, "Bader_charges_and_volumes_in_HSE06": "N -2.26 e and 21.3 Å³; P +3.86 e and 3.0 Å³", "elastic_dipole_eV": {"HSE06": [-0.8, -1.3, -1.3, -1.4, 0.1, -0.8], "DD-r²SCAN": [-0.7, -1.3, -1.3, -1.6, 0.2, -0.8], "r²SCAN": [-0.6, -1.2, -1.1, -1.5, 0.3, -0.7]}, "relaxation_volume_Å3": {"HSE06": -5.7, "DD-r²SCAN": -4.8, "r²SCAN": -4.1}, "slopes_of_the_formation_energy": {"meV_per_%_of_biaxial_strain": {"(0 0 1)": {"HSE06": 19, "DD-r²SCAN": 18, "r²SCAN": 16}}, "meV_per_%_of_strain_under_uniaxial_stress": {"[1 0 0]": {"HSE06": 2, "DD-r²SCAN": -2, "r²SCAN": -2}, "[1 1 0]": {"HSE06": 21, "DD-r²SCAN": 21, "r²SCAN": 19}, "[0 1 0]": {"HSE06": 5, "DD-r²SCAN": 4, "r²SCAN": 3}}}}], "levels": [{"transition": "(+1/0)", "above_the_valence_band_eV": {"HSE06": 1.63, "DD-r²SCAN": 3.45, "r²SCAN": 0.87}, "growth_of_its_distance_from_the_valence_band_meV_per_GPa": {"HSE06": 27, "DD-r²SCAN": 25, "r²SCAN": 21}, "growth_of_its_distance_from_the_conduction_band_meV_per_GPa": {"HSE06": 78, "DD-r²SCAN": 104, "r²SCAN": 72}}], "agreement_of_the_methods": "Each of the defect's volumes and slopes has 3 methods. Of the 10 that aren't close to zero, they agree on every sign, and their range is a median 24% of the largest size. They agree on the order of the charges' volumes.", "series_in_HSE06": {"hydrostatic_pressure": {"volume_change_%": [-1.5, 0.0, 1.5], "pressure_GPa": [0.52, 0.0, -0.45], "band_gap_eV": [7.754, 7.702, 7.649], "charge_+1": {"change_in_formation_energy_meV": [-30, 0, 35], "the_same_at_the_conduction_band_meV": [22, 0, -19], "mean_distance_from_N_to_its_1_nearest_P_Å": [1.615, 1.614, 1.614], "mean_distance_from_P_to_its_3_nearest_O_Å": [1.528, 1.528, 1.529]}, "charge_0": {"change_in_formation_energy_meV": [-16, 0, 17], "mean_distance_from_N_to_its_1_nearest_P_Å": [1.512, 1.511, 1.51], "mean_distance_from_P_to_its_1_nearest_N_Å": [1.512, 1.511, 1.51]}, "(+1/0)_above_the_valence_band_eV": [1.648, 1.634, 1.617]}, "biaxial_strain_on_(0 0 1)": {"strain_%": [-2.0, -1.0, 0.0, 1.0, 2.0], "stress_GPa": [-1.82, -0.88, 0.0, 0.78, 1.53], "volume_change_per_unit_strain": 1.85, "band_gap_eV": [7.834, 7.768, 7.702, 7.633, 7.55], "rise_of_the_valence_top_beyond_its_mean_slope_meV": [-1, -1, 0, 4, 21], "charge_+1": {"change_in_formation_energy_meV": [-83, -42, 0, 46, 109], "the_same_at_the_conduction_band_meV": [49, 24, 0, -23, -43], "mean_distance_from_N_to_its_1_nearest_P_Å": [1.614, 1.615, 1.614, 1.614, 1.614], "mean_distance_from_P_to_its_3_nearest_O_Å": [1.528, 1.528, 1.528, 1.529, 1.529]}, "charge_0": {"change_in_formation_energy_meV": [-36, -18, 0, 19, 39], "mean_distance_from_N_to_its_1_nearest_P_Å": [1.513, 1.512, 1.511, 1.51, 1.509], "mean_distance_from_P_to_its_1_nearest_N_Å": [1.513, 1.512, 1.511, 1.51, 1.509]}, "(+1/0)_above_the_valence_band_eV": [1.681, 1.657, 1.634, 1.607, 1.565]}, "uniaxial_stress_along_[1 0 0]_unless_another_is_named": {"strain_%": [-1.0, 0.0, 1.0], "stress_GPa": [-0.8, 0.0, 0.8], "volume_change_per_unit_strain": 0.89, "band_gap_eV": [7.733, 7.702, 7.657], "rise_of_the_valence_top_beyond_its_mean_slope_meV": [0, 0, 13], "charge_+1": {"direction": ["[1 1 0]", null, "[1 0 0]"], "change_in_formation_energy_meV": [-36, 0, 18], "the_same_at_the_conduction_band_meV": [-5, 0, -27], "mean_distance_from_N_to_its_1_nearest_P_Å": [1.615, 1.614, 1.614], "mean_distance_from_P_to_its_3_nearest_O_Å": [1.528, 1.528, 1.528]}, "charge_0": {"direction": ["[1 1 0]", null, "[1 0 0]"], "change_in_formation_energy_meV": [-20, 0, 2], "mean_distance_from_N_to_its_1_nearest_P_Å": [1.512, 1.511, 1.511], "mean_distance_from_P_to_its_1_nearest_N_Å": [1.512, 1.511, 1.511]}, "(+1/0)_above_the_valence_band_eV": [1.65, 1.634, 1.618]}}, "run_times": ["HSE06 relaxation and search for lower states of the perfect supercell, in the DFT code (144 atoms): 24 s on one H200.", "HSE06 relaxation and search for lower states, in the DFT code, 2 runs (144 atoms): 28 to 37 s each on one H100.", "HSE06 relaxations and searches for lower states under strain of the perfect supercell, in the DFT code, 2 runs (144 atoms): 36 to 37 s each on one H100.", "HSE06 relaxations and searches for lower states under strain of the perfect supercell, in the DFT code, 2 runs (144 atoms): 39 to 68 s each on one H200.", "HSE06 relaxations and searches for lower states under strain, in the DFT code, 2 runs (144 atoms): 171 to 191 s each on one H100.", "DD-r²SCAN relaxation and search for lower states of the perfect supercell, in the DFT code (144 atoms): 47 s on one H200.", "DD-r²SCAN relaxation and search for lower states, in the DFT code, 2 runs (144 atoms): 42 to 44 s each on one H100.", "r²SCAN relaxation and search for lower states of the perfect supercell, in the DFT code (144 atoms): 97 s on 8 vCPUs (AMD EPYC).", "r²SCAN relaxation and search for lower states, in the DFT code, 2 runs (144 atoms): 162 to 293 s each on 8 vCPUs (Intel Xeon)."]}